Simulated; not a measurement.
{"material": "Pnma YScO₃(001) on P4₂/mnm SnO₂(100)", "family": "junctions of semiconductors and insulators", "design": {"substrate": "SnO2", "film": "YScO3", "fit": 1}, "method": "One abrupt interface between two stoichiometric slabs in vacuum, at 0 K, with the film strained to the substrate. Indices are on the axes of each space group's standard setting. Each crystal was relaxed beforehand in r²SCAN+rVV10 in VASP. The learned potential PET-MAD ranked its faces and endings, and with D3 chose the arrangement, and but for magnetic metals and some other magnets set the film's thinning and inner displacements and each slab's far face, which DFT holds as they are. r²SCAN+rVV10 in our DFT code (PAW, 480 eV, dipole correction) relaxed up to 6 Å on each side of the interface, and the same atoms of each slab alone, for up to three pairs of endings. The values are those of the pair with the highest work of separation less the cost of its two cuts, which is the potential's less what the bare slabs gain in DFT. Band edges are those of the unstrained bulk crystals in HSE06, plus any spin–orbit shift from r²SCAN in VASP, lined up by the atoms' potentials in each slab's middle, and followed to the interface along any field there.", "check_against_measurements": {"summary": "The valence offsets were compared with published measurements on 103 pairs, whatever face was measured, and the conduction offsets on 40, many of them derived from measured gaps. They were 0.91 and 0.93 eV off (root mean square). Half of the valence offsets were within 0.38 eV, but 19 missed by over 1 eV, and the worst by 3.9 eV. Sorted afterwards, those with a face that is said to be made neutral by a partly filled plane, or with a warning of a field, did no better than predicting no change, and those with a gap of over 6 eV were about 1.2 eV off. The work and the dipole are unchecked. About a fifth of the library was added after this comparison: most of its magnets, ordered alloys and semimetals, every crystal of over 24 atoms, and those with Pr, Nd or a noble gas.", "properties": {"valence offset": {"bar": "missed, with a mean error in a change of 0.92 eV, against a bar of 0.35 and 1.76 for predicting no change", "least_change_taken_as_resolved": "0.95 eV"}, "conduction offset": {"bar": "missed, with a mean error in a change of 0.70 eV, against a bar of 0.35 and 1.42 for predicting no change", "least_change_taken_as_resolved": "0.95 eV"}}}, "warnings": ["Nothing tests how far the two crystals would react in time, or whether this interface could be grown. Other faces, endings or oxygen contents can give very different values."], "caution": "Some of these results are doubtful; see the notes after them.", "substrate": {"formula": "SnO2", "space_group": "P4_2/mnm", "lattice_lengths_A": [4.752, 4.752, 3.205], "face": "(100)", "cells_in_the_ending": 1, "outer_planes_before_relaxing": "O, Sn at 0.9 Å, O at 1.8 Å, O at 2.4 Å", "on_the_relaxed_bare_face": "each element's outermost atom lies at a depth of 0.0 Å for O and 1.0 Å for Sn", "hse06_gap_eV": 2.85, "r2scan_rvv10_gap_without_spin_orbit_coupling_eV": 1.75, "spin_orbit_coupling_included": true, "bare_ionisation_energy_eV": 9.28, "bare_electron_affinity_eV": 6.43}, "film": {"formula": "YScO3", "space_group": "Pnma", "lattice_lengths_A": [5.715, 7.888, 5.417], "face": "(001)", "cells_in_the_ending": 1, "outer_planes_before_relaxing": "O₂, O at 0.3 Å, Y₂Sc₂ at 1.0 Å, O at 1.7 Å", "on_the_relaxed_bare_face": "each element's outermost atom lies at a depth of 0.0 Å for O, 0.7 Å for Y and 0.8 Å for Sc", "note": "The lattice lengths are the unstrained crystal's, and the bare levels the strained film's.", "hse06_gap_eV": 6.3, "r2scan_rvv10_gap_without_spin_orbit_coupling_eV": 5.03, "spin_orbit_coupling_included": true, "bare_ionisation_energy_eV": 6.75, "bare_electron_affinity_eV": 0.45}, "fit": "1 cell of YScO₃(001) on 3 of SnO₂(100), with [100] along [01-1], in 45.7 Å² and 142 atoms; the film is strained by +3.0% and −1.6% in the plane and −0.4% along its normal", "values": {"valence_offset_eV": -0.17, "conduction_offset_eV": 3.28, "work_of_separation_J_per_m2": 2.91, "shortest_distance_across_A": 1.99, "interface_dipole_eV": -2.7, "alignment": "straddling (type I), with the lower conduction edge in SnO₂ and the higher valence edge in SnO₂"}, "standard_errors": {}, "definitions": {"valence_offset_eV": "The film's valence edge less the substrate's.", "conduction_offset_eV": "The film's conduction edge less the substrate's.", "work_of_separation_J_per_m2": "The energy to part the interface into two relaxed slabs, with the film still strained.", "shortest_distance_across_A": "The shortest distance between an atom of the substrate and one of the film.", "interface_dipole_eV": "How far joining raises the film's levels against the substrate's, from where a common vacuum level puts them."}, "search": ["the learned potential PET-MAD, with D3's dispersion, relaxed 32 placings, and has a work of separation of 2.92 J/m² for this one", "SnO₂ ends, before relaxing and in one cell of its face, in O, Sn at 0.9 Å, O at 1.8 Å, O at 2.4 Å", "YScO₃ ends, before relaxing and in one cell of its face, in O₂, O at 0.3 Å, Y₂Sc₂ at 1.0 Å, O at 1.7 Å"], "other_endings": [], "bonding": "shortest distance across 1.99 Å (O–Sn, the film's atom first); contacts within 1.17 times their covalent radii and 0.7 Å of both atoms' shortest: O–Sn 6.6 per nm² at 1.99–2.16 Å, Sc–O 4.4 per nm² at 2.06–2.21 Å, Y–O 6.6 per nm² at 2.12–2.73 Å", "structure": {"cell_A": [[3.205, 4.752, 0.0], [-6.41, 4.752, 0.0], [0.0, 0.0, 50.4]], "symbols": "O Sn O O Sn O O Sn O O Sn O O Sn O O Sn O O Sn O O Sn O O Sn O O Sn O O Sn O O Sn O O Sn O O Sn O O Sn O O Sn O O Sn O O Sn O O Sn O O Sn O O Sn O O Sn O O Sn O O Sn O O O O Y Sc Sc Y O O O O O O Y Sc Sc Y O O O O O O Y Sc Sc Y O O O O O O Y Sc Sc Y O O O O O O Y Sc Sc Y O O O O O O Y Sc Sc Y O O O O O O Y Sc Sc Y O O O", "substrate_atoms": 72, "positions_from_the_learned_potential_A": [[-3.21, 6.48, 6.57], [-1.6, 7.07, 7.6], [-3.2, 8.18, 8.46], [-1.6, 5.72, 9.12], [-3.21, 4.76, 10.0], [-4.81, 3.82, 10.91], [-3.2, 6.2, 11.46], [-1.6, 7.13, 12.37], [-3.2, 8.05, 13.3], [-1.6, 5.68, 13.83], [-3.2, 4.75, 14.75], [-4.81, 3.83, 15.67], [-3.2, 6.2, 16.2], [-1.6, 7.13, 17.13], [-3.2, 8.05, 18.05], [-1.6, 5.68, 18.58], [-3.2, 4.75, 19.5], [-4.81, 3.85, 20.44], [-3.18, 6.23, 20.94], [-1.59, 7.13, 21.88], [-3.22, 8.04, 22.79], [-1.59, 5.67, 23.36], [-3.2, 4.79, 24.26], [-4.81, 3.84, 25.08], [-0.0, 1.73, 6.57], [-4.81, 7.07, 7.6], [0.0, 3.43, 8.46], [-4.81, 5.72, 9.12], [-0.0, 0.01, 10.0], [1.6, 3.82, 10.91], [0.0, 1.45, 11.46], [1.6, 2.38, 12.37], [0.0, 3.3, 13.3], [-4.81, 5.68, 13.83], [0.0, 0.0, 14.75], [1.6, 3.83, 15.67], [-0.0, 1.45, 16.2], [1.6, 2.38, 17.13], [0.0, 3.3, 18.05], [-4.81, 5.68, 18.58], [0.0, 0.0, 19.5], [1.6, 3.84, 20.42], [-0.02, 1.44, 20.98], [-4.8, 7.12, 21.83], [0.02, 3.25, 22.84], [-4.75, 5.69, 23.26], [-6.39, 4.78, 24.16], [1.7, 4.02, 25.44], [-0.0, 6.48, 6.57], [-1.6, 2.32, 7.6], [-3.2, 3.43, 8.46], [1.6, 5.72, 9.12], [-0.0, 4.76, 10.0], [-1.6, 3.82, 10.91], [0.0, 6.2, 11.46], [-1.6, 2.38, 12.37], [-3.2, 3.3, 13.3], [1.6, 5.68, 13.83], [-0.0, 4.75, 14.75], [-1.6, 3.83, 15.67], [0.0, 6.2, 16.2], [-1.6, 2.38, 17.13], [-3.2, 3.3, 18.05], [1.6, 5.68, 18.58], [-0.0, 4.75, 19.5], [-1.6, 3.84, 20.44], [-0.0, 6.21, 20.96], [-1.62, 2.38, 21.89], [-3.2, 3.32, 22.79], [1.54, 5.66, 23.35], [-0.02, 4.68, 24.29], [-1.67, 3.69, 25.17], [-5.82, 5.18, 43.83], [-2.96, 2.98, 43.78], [-0.16, 3.13, 43.55], [-1.78, 8.05, 43.08], [-1.66, 4.36, 43.02], [-4.93, 6.81, 43.05], [-1.45, 1.28, 43.0], [-2.96, 6.08, 42.74], [2.16, 3.91, 42.0], [-0.19, 5.57, 41.93], [0.7, 1.56, 41.28], [-1.79, 3.32, 41.32], [-4.58, 3.68, 41.01], [0.26, 3.67, 40.51], [0.01, 6.91, 40.34], [-3.21, 9.33, 40.34], [-3.42, 5.5, 40.24], [1.44, 5.49, 39.64], [-3.7, 7.56, 39.32], [-1.45, 5.87, 39.29], [-5.33, 5.2, 38.67], [-3.0, 3.46, 38.69], [-0.16, 3.13, 38.35], [-1.79, 7.87, 37.76], [-1.57, 4.59, 37.66], [-4.78, 6.96, 37.66], [-1.36, 1.31, 37.55], [-2.99, 6.05, 36.96], [2.18, 3.98, 36.64], [-0.14, 5.72, 36.62], [0.58, 1.6, 35.98], [-1.75, 3.34, 35.99], [-4.59, 3.68, 35.66], [0.25, 3.69, 35.07], [0.03, 6.97, 34.96], [-3.18, 9.34, 34.96], [-3.4, 5.49, 34.85], [1.45, 5.5, 34.26], [-3.73, 7.57, 33.94], [-1.4, 5.83, 33.93], [-5.33, 5.2, 33.28], [-3.0, 3.46, 33.29], [-0.16, 3.13, 32.96], [-1.79, 7.87, 32.37], [-1.57, 4.59, 32.26], [-4.78, 6.96, 32.26], [-1.36, 1.31, 32.15], [-2.99, 6.05, 31.56], [2.18, 3.98, 31.25], [-0.14, 5.72, 31.23], [0.63, 1.6, 30.57], [-1.72, 3.29, 30.65], [-4.59, 3.68, 30.27], [0.26, 3.69, 29.7], [0.02, 6.99, 29.62], [-3.19, 9.36, 29.5], [-3.51, 5.6, 29.44], [1.43, 5.53, 28.91], [-3.74, 7.65, 28.4], [-1.47, 5.89, 28.59], [-5.23, 5.19, 27.95], [-2.94, 3.36, 27.88], [-0.18, 3.21, 27.62], [-1.76, 7.77, 27.02], [-1.56, 4.63, 26.99], [-4.89, 6.97, 26.68], [-1.56, 1.51, 26.81], [-3.11, 6.0, 26.06], [0.14, 1.48, 25.52], [-0.3, 5.92, 25.95]], "relaxed_positions_A": [[-3.21, 6.48, 6.57], [-1.6, 7.07, 7.6], [-3.2, 8.18, 8.46], [-1.6, 5.72, 9.12], [-3.21, 4.76, 10.0], [-4.81, 3.82, 10.91], [-3.2, 6.2, 11.46], [-1.6, 7.13, 12.37], [-3.2, 8.05, 13.3], [-1.6, 5.68, 13.83], [-3.2, 4.75, 14.75], [-4.81, 3.83, 15.67], [-3.2, 6.2, 16.2], [-1.6, 7.13, 17.13], [-3.2, 8.05, 18.05], [-1.6, 5.68, 18.58], [-3.2, 4.75, 19.5], [-4.81, 3.84, 20.43], [-3.18, 6.23, 20.92], [-1.59, 7.13, 21.89], [-3.22, 8.05, 22.78], [-1.59, 5.67, 23.34], [-3.21, 4.79, 24.26], [-4.81, 3.83, 25.06], [-0.0, 1.73, 6.57], [-4.81, 7.07, 7.6], [0.0, 3.43, 8.46], [-4.81, 5.72, 9.12], [-0.0, 0.01, 10.0], [1.6, 3.82, 10.91], [0.0, 1.45, 11.46], [1.6, 2.38, 12.37], [0.0, 3.3, 13.3], [-4.81, 5.68, 13.83], [0.0, 0.0, 14.75], [1.6, 3.83, 15.67], [0.0, 1.45, 16.2], [1.6, 2.38, 17.13], [0.0, 3.3, 18.05], [-4.81, 5.68, 18.58], [0.0, 0.0, 19.5], [1.6, 3.83, 20.42], [-0.02, 1.45, 20.96], [-4.8, 7.12, 21.83], [0.01, 3.26, 22.83], [-4.75, 5.69, 23.25], [-6.39, 4.78, 24.16], [1.69, 4.02, 25.42], [-0.0, 6.48, 6.57], [-1.6, 2.32, 7.6], [-3.2, 3.43, 8.46], [1.6, 5.72, 9.12], [-0.0, 4.76, 10.0], [-1.6, 3.82, 10.91], [0.0, 6.2, 11.46], [-1.6, 2.38, 12.37], [-3.2, 3.3, 13.3], [1.6, 5.68, 13.83], [0.0, 4.75, 14.75], [-1.6, 3.83, 15.67], [0.0, 6.2, 16.2], [-1.6, 2.38, 17.13], [-3.2, 3.3, 18.05], [1.6, 5.68, 18.58], [0.0, 4.75, 19.5], [-1.6, 3.83, 20.43], [-0.0, 6.21, 20.95], [-1.62, 2.38, 21.89], [-3.2, 3.32, 22.79], [1.54, 5.64, 23.33], [-0.02, 4.68, 24.28], [-1.67, 3.69, 25.16], [-5.82, 5.18, 43.83], [-2.95, 2.98, 43.77], [-0.15, 3.13, 43.54], [-1.78, 8.05, 43.08], [-1.66, 4.37, 43.02], [-4.93, 6.81, 43.04], [-1.45, 1.28, 43.0], [-2.96, 6.08, 42.73], [2.16, 3.91, 41.99], [-0.19, 5.57, 41.92], [0.7, 1.56, 41.27], [-1.78, 3.32, 41.31], [-4.58, 3.69, 41.01], [0.26, 3.68, 40.51], [0.01, 6.91, 40.33], [-3.21, 9.33, 40.33], [-3.41, 5.5, 40.24], [1.44, 5.49, 39.64], [-3.7, 7.56, 39.31], [-1.44, 5.87, 39.29], [-5.32, 5.2, 38.67], [-3.0, 3.46, 38.68], [-0.15, 3.13, 38.35], [-1.79, 7.87, 37.76], [-1.57, 4.59, 37.65], [-4.78, 6.97, 37.65], [-1.35, 1.31, 37.54], [-2.99, 6.05, 36.95], [2.18, 3.98, 36.64], [-0.14, 5.72, 36.62], [0.58, 1.6, 35.97], [-1.74, 3.34, 35.98], [-4.59, 3.68, 35.65], [0.25, 3.69, 35.06], [0.03, 6.97, 34.95], [-3.17, 9.34, 34.95], [-3.39, 5.49, 34.84], [1.45, 5.5, 34.26], [-3.72, 7.57, 33.94], [-1.4, 5.83, 33.92], [-5.32, 5.2, 33.27], [-3.0, 3.46, 33.29], [-0.15, 3.13, 32.95], [-1.79, 7.87, 32.36], [-1.57, 4.59, 32.25], [-4.78, 6.97, 32.26], [-1.35, 1.31, 32.15], [-2.99, 6.05, 31.56], [2.18, 3.98, 31.24], [-0.14, 5.72, 31.22], [0.64, 1.6, 30.55], [-1.72, 3.29, 30.64], [-4.59, 3.68, 30.25], [0.27, 3.69, 29.7], [0.02, 6.99, 29.62], [-3.19, 9.36, 29.49], [-3.51, 5.6, 29.45], [1.43, 5.53, 28.9], [-3.75, 7.64, 28.39], [-1.47, 5.89, 28.57], [-5.23, 5.19, 27.93], [-2.94, 3.34, 27.86], [-0.18, 3.21, 27.61], [-1.76, 7.76, 27.01], [-1.56, 4.63, 26.99], [-4.89, 6.96, 26.68], [-1.57, 1.52, 26.81], [-3.11, 6.0, 26.05], [0.14, 1.49, 25.5], [-0.3, 5.92, 25.94]], "largest_force_eV_per_A": 0.048}, "notes_on_the_results": {"warnings": ["The joined cell has rearranged, moving an atom of O in YScO₃ by 2.6 Å, and another search could end elsewhere."]}, "run_times": ["structure search with the learned potential PET-MAD and D3 (142 atoms): 410 s on 16 vCPUs (AMD EPYC).", "r²SCAN+rVV10 potentials and edges of a bulk crystal in our DFT code, 2 runs (6 to 20 atoms): 6 to 13 s each on 16 vCPUs (AMD EPYC, Intel Xeon).", "HSE06 band edges of a bulk crystal in our DFT code (6 atoms): 5 s on 16 vCPUs (AMD EPYC).", "HSE06 band edges of a bulk crystal in our DFT code (20 atoms): 14 s on 60 vCPUs (AMD EPYC).", "r²SCAN+rVV10 relaxation of a slab in our DFT code, 3 runs (70 to 142 atoms): 47 to 265 s each on 16 vCPUs (AMD EPYC).", "r²SCAN+rVV10 single point of a slab in our DFT code, 3 runs (70 to 142 atoms): 39 to 167 s each on 16 vCPUs (AMD EPYC)."]}